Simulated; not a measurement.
{"formula": "SrPt2S4", "space_group": "P2_1/m", "property": "orbital make-up of the electronic states", "method": {"name": "r²SCAN, with Löwdin's projections of the states", "program": "our DFT code", "known_error": "In our tests on 61 crystals, our DFT code and VASP agreed within 0.05 eV on a centre and 1 point on a share nine times in ten, but another choice of orbitals often changes a share by 10 to 60% of itself, and typically moves a centre by 0.1 eV, or by 0.3 for an early metal's d and 0.7 for a metal's p."}, "notes": ["Our DFT code projects the states on free atoms' orbitals, made orthogonal by Löwdin's method, and our own script averages over energy, so counts and shares are approximate.", "A shell's centre is the mean energy of the middle 80% of its filled states, over all its element's atoms, and its marks are the means around their 10% and 90% points. Its count includes its share of the bonds, so a formally empty shell has one too.", "Energies are from the valence-band top, and states are counted down to −12 eV, or −17 for S 3p. A shell may have gaps between its marks, so its centre is a mean and needn't be a level. Weight in a distant band can pull a mark far out, and the centre too.", "The shares of the highest filled and the lowest empty state are means over any states that are degenerate with them. Those within 0.3 eV can differ, since a flatter band nearby can outweigh that state.", "The rest of the states lies in shells that aren't named, such as most elements' outer s, or in no orbital, as between the atoms. Most metals' empty p shells aren't projected on, so their neighbours' counts and shares take in part of that weight.", "The empty d shell of Sr is projected on for the shares, and not for the counts.", "The d shell of Sr is wide enough to take in part of the neighbours' states, so its weight in the filled states can be too high.", "These states are calculated without spin–orbit coupling, which would split Pt 5d.", "The remaining notes are on the crystal's structure and ground state.", "The gap in r²SCAN is typically 20 to 30% too narrow, by our tests."], "values": {"filled_shells": {"Pt 5d": {"electrons_per_atom": 8.7, "centre_eV": -2.72, "lower_mark_eV": -5.9, "upper_mark_eV": -0.8}, "S 3p": {"electrons_per_atom": 4.6, "centre_eV": -3.59, "lower_mark_eV": -6.6, "upper_mark_eV": -0.7}}, "shares_within_0.3_eV_of_the_valence_band_top_percent": {"S 3p": 60, "Pt 5d": 32, "Sr 4d": 3, "the rest": 5}, "shares_within_0.3_eV_of_the_conduction_band_bottom_percent": {"S 3p": 40, "Pt 5d": 29, "Sr 4d": 5, "the rest": 25}, "shares_of_the_highest_filled_state_percent": {"S 3p": 66, "Pt 5d": 29, "Sr 4d": 1, "the rest": 4}, "shares_of_the_lowest_empty_state_percent": {"S 3p": 41, "Pt 5d": 31, "Sr 4d": 4, "the rest": 25}}, "structure": {"cell": {"a": 6.748, "b": 6.879, "c": 6.829, "beta": 107.94}, "sites": [["Sr", "2e", 0.294, 0.25, 0.5018], ["Pt", "2a", 0, 0, 0], ["Pt", "2e", 0.5105, 0.25, 0.0013], ["S", "2e", 0.0232, 0.25, 0.7789], ["S", "2e", 0.7966, 0.25, 0.4902], ["S", "4f", 0.3602, 0.0075, 0.1449]], "relaxed_in": "r²SCAN", "starting_structure": "a guess, made by putting other elements into a known structure and scaling its cell"}, "ground_state": {"method": "r²SCAN", "program": "our DFT code", "energy_above_hull_meV_per_atom": 80, "magnetic_order": "none"}, "run_times": {"this_property": ["Our DFT code, r²SCAN single point with density of states, 2 runs (14 atoms, 4×4×4 k-mesh, 648-point k-mesh for the density of states): 37 to 38 s each on 16 vCPUs (AMD EPYC).", "Of these, the runs added for the analysis of the shells (methods run: r²SCAN) used 10 vCPU-minutes.", "Of these, the runs added for the analysis of the band edges (methods run: r²SCAN) used 9.9 vCPU-minutes.", "A calculation may also rest on runs that weren't added for it."]}}